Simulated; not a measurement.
{"property": "nucleation of a metal on a surface: a small cluster, flat against heaped", "metal": "Sb", "atoms": 5, "substrate": "bare β-Mo₂N(001)", "series": ["Sb clusters on bare β-Mo₂N(001), by the number of atoms", "Clusters of 5 atoms on bare β-Mo₂N(001), by the metal", "Clusters of 5 Sb atoms, by the substrate"], "slab": "The slab was cut from the bulk crystal, with 4 atomic layers. The lowest 2 are held at the bulk's places. Its cell has 96 atoms. In r²SCAN+rVV10 this slab is slightly lower with weak magnetic moments, which may be an artefact of the functional.", "method": "Plane-wave PAW DFT, with a dipole correction, a 3×3 k-mesh and 0.15 eV of Gaussian smearing, from which the energies are extrapolated to none. PBEsol (cutoff 510 eV) chose the structures. r²SCAN+rVV10 (510 eV) and RPBE (510 eV) relaxed those again wherever they give a value, with no wider search. All are on r²SCAN+rVV10's lattice. In the DFT code each final energy had a search for lower electronic states with collinear spins, which doesn't try every magnetic order. There is no spin–orbit, zero-point or thermal term, and no vibrations were calculated. The free atom is in each method's lowest state, which needn't be the real atom's.", "search": "The learned potentials PET-MAD-S v1.6.0 and PET-OMat-S v1.0.0 (with D3) and a third one relaxed 510 random, grown and altered starts, and any that split or came within 4.3 Å of its periodic image was dropped. PBEsol at 450 eV on a 2×2 k-mesh shifted off Γ began to relax 13 of their low structures, and went on with 4, of which 2 had the full settings. A potential also chose some of the relaxations' steps, but every structure here ends on DFT's own forces (at most 0.06 eV/Å, or 0.08 in the other relaxed methods).", "definitions": "A cluster is heaped if an atom sits on top of others, or stands over 1.2 Å above one and clearly further from the slab, so an upright one counts. Any other is called flat, and can be tilted, puckered or even three-dimensional. Either may be a saddle. One under which a bond of the slab has parted counts apart, as reacted. Reactions, alloying and defects weren't searched for. But for their difference, the energies are of the lower of flat and heaped, and a positive binding is a gain.", "known_errors": "This method missed our own marks against measurements. In r²SCAN+rVV10, dimers' binding on metals had a median error of 47% (0.09 eV; always guessing the measured median gives 34%), too strong in 6 of 14, with the right sign in 10 of 11 changes over 0.1 eV. Lone atoms' binding, nearly all on metals, had a median error of 26% (0.53 eV; always guessing the measured median gives 15%), too strong in 21 of 26, with the right sign in 48 of 62 changes over 0.1 eV. Whether the flat cluster of six is the lower gave the observed wetting in 50 of 59 pairs, and wrongly said 'wets' in 9 and 'does not wet' in 0, while guessing that metals alone are wetted gets 50. No nitride, silica or passivated face was among these. A search of twice the effort from another seed, on 25 random pairs of this sort, ended over 0.1 eV lower for 8 of 129 structures and as much higher for 1 (by at most 1.2 eV, or 11% of that one's binding against free atoms). It found 6 forms that the first hadn't, and missed 3. With a denser mesh (and a metal one layer thicker) or a wider sheet, the binding per atom of 12 clusters of four against free atoms moved by at most 0.09 eV (2%). Heaped less flat moved by at most 0.11 eV (10% of its mean size), but for one case whose new search missed the lowest heap, by 2.0 eV.", "doubts": ["Some of these results are doubtful; see the notes after them."], "changes_of_form": ["In r²SCAN+rVV10 the heaped cluster fell apart.", "In RPBE the heaped cluster fell apart."], "structures_in_PBEsol": {"surface_cell_ang": [[12.01, 0.0], [0.0, 12.01]], "flat": {"shape": "planar", "raised_atoms": 0, "distances_between_neighbours_ang": [3.33, 3.37, 3.39, 3.4], "each_atom's_nearest_in_the_slab_ang": ["Mo 2.86, Mo 2.87, Mo 2.90, Mo 2.98", "Mo 2.83, Mo 2.83, Mo 2.85, Mo 2.96", "N 2.38", "Mo 2.81, Mo 2.84, Mo 2.87, Mo 2.96", "N 2.36"], "heights_over_the_clean_slab's_highest_atom_but_H_ang": [1.73, 1.68, 1.92, 1.68, 1.89], "largest_move_of_a_slab_atom_but_H_ang": 0.4, "bader_charge_e": -0.5, "atoms'_Hirshfeld_moments_muB": [0.0, 0.0, 0.0, 0.0, 0.0], "moment_of_the_cell_muB": 0.0, "work_function_eV": 4.35, "binding_within_the_cluster_lifted_off_and_frozen_eV": 4.99, "binding_of_that_frozen_cluster_to_the_slab_eV": 15.89, "distance_to_its_periodic_image_ang": 5.3, "atoms_from_its_middle_ang": ["Sb 0.02 0.93 -0.05", "Sb 2.97 -1.90 -0.10", "Sb 3.34 1.47 0.14", "Sb -3.00 -1.90 -0.10", "Sb -3.33 1.40 0.11"], "nearest_slab_atoms_ang": ["N -3.01 0.96 -2.18", "N 2.96 0.94 -2.15", "Mo 4.62 2.55 -2.04", "Mo -4.49 2.47 -2.18", "Mo -4.61 -0.63 -2.03", "Mo 4.40 -0.53 -2.12", "Mo 1.31 -0.67 -2.04", "Mo -1.55 -0.53 -2.12", "Mo 4.40 -3.44 -2.03", "Mo -1.36 2.51 -2.00", "Mo -1.62 -3.51 -2.03", "Mo 1.49 2.38 -2.08", "Mo -4.47 -3.51 -2.10", "Mo 1.55 -3.54 -2.12"]}, "heaped": {"shape": "three-dimensional", "raised_atoms": 1, "distances_between_neighbours_ang": [2.76, 2.79, 2.87, 3.01, 3.59], "each_atom's_nearest_in_the_slab_ang": ["Mo 2.77, Mo 2.79, Mo 2.93, Mo 2.98", "N 2.97, Mo 3.17", "Mo 4.78", "Mo 2.81, Mo 2.82, Mo 2.85, Mo 2.89", "Mo 2.79, Mo 2.83, Mo 2.87, Mo 2.93"], "heights_over_the_clean_slab's_highest_atom_but_H_ang": [1.67, 2.65, 4.32, 1.65, 1.67], "largest_move_of_a_slab_atom_but_H_ang": 0.24, "bader_charge_e": -0.75, "atoms'_Hirshfeld_moments_muB": [0.0, 0.0, 0.0, 0.0, 0.0], "moment_of_the_cell_muB": 0.0, "work_function_eV": 4.38, "binding_within_the_cluster_lifted_off_and_frozen_eV": 8.04, "binding_of_that_frozen_cluster_to_the_slab_eV": 11.34, "distance_to_its_periodic_image_ang": 5.9, "atoms_from_its_middle_ang": ["Sb 0.27 1.97 -0.72", "Sb -0.27 -0.82 0.25", "Sb -0.23 1.40 1.93", "Sb 3.16 -1.25 -0.74", "Sb -2.93 -1.30 -0.72"], "nearest_slab_atoms_ang": ["Mo -1.27 3.21 -2.66", "Mo 1.67 3.26 -2.76", "Mo -4.23 0.24 -2.66", "Mo 4.61 -2.72 -2.65", "Mo 1.83 0.38 -2.62", "Mo -4.30 -2.72 -2.75", "Mo 1.75 -2.69 -2.75", "Mo -1.45 -2.82 -2.65", "Mo 4.68 0.19 -2.73", "Mo -1.23 0.21 -2.59", "N 0.23 -1.29 -2.63", "N 0.19 4.82 -2.46", "N -5.80 -1.25 -2.50"]}}, "lone_adatom": {"binding_against_the_free_atom_eV": {"PBEsol": 4.93, "r²SCAN+rVV10": 4.72, "RPBE": 3.83}, "in_PBEsol": {"each_atom's_nearest_in_the_slab_ang": ["Mo 2.79, Mo 2.79, Mo 2.83, Mo 2.83"], "heights_over_the_clean_slab's_highest_atom_but_H_ang": [1.61], "largest_move_of_a_slab_atom_but_H_ang": 0.08, "bader_charge_e": -0.35, "atoms'_Hirshfeld_moments_muB": [0.0], "moment_of_the_cell_muB": 0.0, "work_function_eV": 4.17}}, "free_atom's_unpaired_electrons": {"PBEsol": 3.0, "r²SCAN+rVV10": 3.0, "RPBE": 3.0}, "clean_slab_in_PBEsol": {"work_function_eV": 3.91}, "other_runs": "Those of the lone adatom, the clean slab and the other references are in this pair's record of two atoms, and each smaller cluster's in its own.", "notes_on_the_results": {"doubts": ["With 5 Sb, a flat structure that was about 1.2 eV lower on the rough settings didn't keep that form as it was relaxed further. So the flat one that is left lies high, and the energies that would rest on it are left out.", "The clean slab is magnetic in r²SCAN+rVV10, which may be an artefact, and the energies there include whatever of that magnetism the metal quenches."]}, "run_times": ["relaxations with a learned potential, and not DFT, 5 runs (101 atoms): 1 to 30 s each on one shared H100.", "search for a cluster's structures on the learned potential PET-MAD-S v1.6.0 (101 atoms): 641 s on 8 vCPUs (Intel Xeon).", "search for a cluster's structures on the learned potential PET-OMat-S v1.0.0 (101 atoms): 559 s on 8 vCPUs (AMD EPYC).", "PBEsol points of a first look at a cluster, in the DFT code, 6 runs (101 atoms): 89 to 712 s each on 8 vCPUs (AMD EPYC, AMD EPYC 9755, Intel Xeon).", "PBEsol points of a first look at a cluster (first steps chosen on PET-MAD-S v1.6.0, corrected to them), in the DFT code, 3 runs (101 atoms): 123 to 144 s each on 8 vCPUs (AMD EPYC, AMD EPYC 9755).", "PBEsol points of a first look at a cluster (first steps chosen on PET-OMat-S v1.0.0, corrected to them), in the DFT code, 4 runs (101 atoms): 114 to 794 s each on 8 vCPUs (AMD EPYC, AMD EPYC 9755, Intel Xeon).", "PBEsol points that relax a cluster (first steps chosen on PET-MAD-S v1.6.0, corrected to them), in the DFT code (101 atoms): 343 s on 8 vCPUs (AMD EPYC).", "PBEsol points that relax a cluster (first steps chosen on PET-OMat-S v1.0.0, corrected to them), in the DFT code, 2 runs (101 atoms): 125 to 1,276 s each on 8 vCPUs (AMD EPYC, Intel Xeon).", "PBEsol points that relax a cluster, in the DFT code (101 atoms): 113 s on 8 vCPUs (AMD EPYC).", "PBEsol points that relax a cluster, with the search for lower states, in the DFT code (101 atoms): 302 s on 32 vCPUs (AMD EPYC).", "PBEsol points that relax a cluster, with the search for lower states (first steps chosen on PET-OMat-S v1.0.0, corrected to them), in the DFT code (101 atoms): 741 s on 32 vCPUs (AMD EPYC).", "r²SCAN+rVV10 points that relax a cluster, with the search for lower states, in the DFT code (101 atoms): 1,183 s on 32 vCPUs (AMD EPYC).", "RPBE points that relax a cluster, with the search for lower states, in the DFT code (101 atoms): 528 s on 32 vCPUs (AMD EPYC).", "PBEsol single points of a cluster lifted off its slab, with the search for lower states, in the DFT code, 2 runs (5 atoms): 54 to 93 s each on 8 vCPUs (Intel Xeon).", "r²SCAN+rVV10 points that relax a cluster, with the search for lower states (first steps chosen on PET-OMat-S v1.0.0, corrected to them), in the DFT code (101 atoms): 3,452 s on 32 vCPUs (AMD EPYC).", "RPBE points that relax a cluster, with the search for lower states (first steps chosen on PET-OMat-S v1.0.0, corrected to them), in the DFT code (101 atoms): 533 s on 32 vCPUs (AMD EPYC)."]}